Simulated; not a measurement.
{"material": "Fd-3m TiW(110) [bcc (110)] on I4mm BaSrTi₂O₆(100) [perovskite (110)]", "family": "metals on semiconductors and insulators", "design": {"substrate": "BaSrTi2O6", "film": "TiW", "fit": 1}, "method": "One abrupt interface between two stoichiometric slabs in vacuum, at 0 K, with the film strained to the substrate. Indices are on the axes of each space group's standard setting. Each crystal was relaxed beforehand in r²SCAN+rVV10 in VASP. The learned potential PET-MAD ranked its faces and endings, and with D3 chose the arrangement, and but for magnetic metals and some other magnets set the film's thinning and inner displacements and each slab's far face, which DFT holds as they are. r²SCAN+rVV10 in our DFT code (PAW, 480 eV, dipole correction) relaxed up to 6 Å on each side of the interface, and the same atoms of each slab alone, for up to three pairs of endings. The values are those of the pair with the highest work of separation less the cost of its two cuts, which is the potential's less what the bare slabs gain in DFT. Band edges are those of the unstrained bulk crystals in HSE06, plus any spin–orbit shift from r²SCAN in VASP, lined up by the atoms' potentials in each slab's middle, and followed to the interface along any field there.", "check_against_measurements": {"summary": "The barriers were compared with published measurements on 249 pairs, whatever face was measured and with a pair's two barriers related by its measured gap, and were 0.45 eV off for electrons and 0.53 for holes (root mean square), with the largest misses on wide gaps. Their differences between two substrates under one metal beat predicting none, though for electrons only narrowly without the gaps of over 5 eV, but those between two metals on one substrate didn't: they were 0.44 eV off against 0.38, though 70% of those measured at 0.2 eV or more had the right sign. The works were compared with those of 62 pairs, mostly from liquid drops on ceramics or glass and then raised by 28% (the median by which the solid metals' calculated surface energies exceed their liquids' measured surface tensions), and were 0.76 J/m² too high on average, most of all on nitrides, SiC and diamond, and their differences were worse than predicting none (1.04 against 0.54 J/m²). The dipole is unchecked. Where two metals' barriers were calculated to differ by 0.65 eV or more, the measured difference was typically a third of that, so a ranking of metals is the calculation's, and may not hold in real contacts. The 25 electron barriers that were calculated at 0.6 eV or less, with 1.5 eV or more for holes, were 0.5 eV too low on average. About a fifth of the library was added after this comparison: most of its magnets, ordered alloys and semimetals, every crystal of over 24 atoms, and those with Pr, Nd or a noble gas. Eleven electron barriers with those metals, seven of them Cr's, were then 0.77 eV off, or 0.43 without Cr on BN, which was 2.2 eV too low. Three more were stopped unfinished.", "properties": {"electron barrier": {"bar": "missed, with an error in a change of substrate of 0.63 eV, against a bar of 0.40 and 1.31 for predicting no change", "least_change_taken_as_resolved": "0.65 eV"}, "hole barrier": {"bar": "missed, with an error in a change of substrate of 0.80 eV, against a bar of 0.40 and 1.71 for predicting no change", "least_change_taken_as_resolved": "0.8 eV"}}, "failed": {"a barrier's change between two metals on one substrate": "an error of 0.44 eV, against a bar of 0.40 and 0.38 for predicting no change", "work of separation": "an error in a change of 1.04 J/m², against a bar of 0.45 and 0.54 for predicting no change"}}, "known_limit": "Against measurements of liquid metals on crystals with a gap, this method's works of separation did worse than predicting no change. They are those of ideal, clean faces, and can be many times the measured ones, above all on diamond, SiC and nitrides. Our DFT code often warns that a k-mesh, which is shifted off Γ, lacks the crystal's symmetry. For 107 bulk crystals with that warning, the HSE06 gaps were within 0.1 eV of VASP's. Its effect on the slabs is untested.", "warnings": ["BaSrTi₂O₆ is a small ordered cell, which stands for a crystal whose mixed atoms are usually disordered. Its gap and band edges may differ from a random one's by a few tenths of an eV.", "TiW is a small ordered cell, which stands for a crystal whose mixed atoms are usually disordered.", "Nothing tests how far the two crystals would react in time, or whether this interface could be grown. Other faces, endings or oxygen contents can give very different values."], "caution": "Some of these results are doubtful; see the notes after them.", "substrate": {"formula": "BaSrTi2O6", "space_group": "I4mm", "lattice_lengths_A": [5.577, 5.577, 7.928], "face": "(100)", "cells_in_the_ending": 1, "outer_planes_before_relaxing": "O₂, BaSrTi₂O₂ at 1.4 Å, O₄ at 2.8 Å (the cut goes through a plane of O₄, and leaves it partly filled, with O₂)", "on_the_relaxed_bare_face": "each element's outermost atom lies at a depth of 0.0 Å for O, 0.9 Å for Ba, 1.1 Å for Sr and 1.2 Å for Ti", "hse06_gap_eV": 3.31, "r2scan_rvv10_gap_without_spin_orbit_coupling_eV": 2.23, "spin_orbit_coupling_included": true, "bare_ionisation_energy_eV": 7.02, "bare_electron_affinity_eV": 3.72}, "film": {"formula": "TiW", "space_group": "Fd-3m", "lattice_lengths_A": [6.341, 6.341, 6.341], "face": "(110)", "cells_in_the_ending": 1, "outer_planes_before_relaxing": "Ti₂W₂, Ti₂W₂ at 2.2 Å", "on_the_relaxed_bare_face": "each element's outermost atom lies at a depth of 0.0 Å for Ti and 0.2 Å for W", "note": "The lattice lengths are the unstrained crystal's, and the bare levels the strained film's.", "bare_work_function_eV": 4.6}, "fit": "3 cells of TiW(110) on 2 of BaSrTi₂O₆(100), with [1-1-2] along [001], in 88.4 Å² and 212 atoms; the film is strained by +2.1% and +1.6% in the plane and −2.0% along its normal", "values": {"electron_barrier_eV": 0.07, "hole_barrier_eV": 3.23, "work_of_separation_J_per_m2": 2.37, "shortest_distance_across_A": 2.05, "interface_dipole_eV": 0.81}, "standard_errors": {"electron_barrier_eV": 0.2, "hole_barrier_eV": 0.2, "interface_dipole_eV": 0.2}, "definitions": {"electron_barrier_eV": "The substrate's conduction edge less the Fermi level.", "hole_barrier_eV": "The Fermi level less the substrate's valence edge.", "work_of_separation_J_per_m2": "The energy to part the interface into two relaxed slabs, with the film still strained.", "shortest_distance_across_A": "The shortest distance between an atom of the substrate and one of the film.", "interface_dipole_eV": "How far joining raises the film's levels against the substrate's, from where a common vacuum level puts them.", "standard_errors": "Rough allowances for tied endings, a field in a slab, charge in r²SCAN's bands or a semimetal's gap on the k-mesh. They aren't statistical, and leave out the method's own error."}, "search": ["the learned potential PET-MAD, with D3's dispersion, relaxed 32 placings, and has a work of separation of 2.61 J/m² for this one", "BaSrTi₂O₆ ends, before relaxing and in one cell of its face, in O₂, BaSrTi₂O₂ at 1.4 Å, O₄ at 2.8 Å (the cut goes through a plane of O₄, and leaves it partly filled, with O₂)", "TiW ends, before relaxing and in one cell of its face, in Ti₂W₂, Ti₂W₂ at 2.2 Å", "BaSrTi₂O₆'s indices are on its ordered cell's axes, and its (100) is the (110) face of its parent perovskite", "TiW's indices are on its ordered cell's axes, and its (110) is the (110) face of its parent bcc"], "other_endings": [], "bonding": "shortest distance across 2.05 Å (Ti–O, the film's atom first); contacts within 1.17 times their covalent radii and 0.7 Å of both atoms' shortest: Ti–O 11.3 per nm² at 2.05–2.23 Å, W–O 6.8 per nm² at 2.10–2.20 Å, Ti–Ti 2.3 per nm² at 2.72–2.73 Å", "structure": {"cell_A": [[0.0, 7.928, 0.0], [-11.154, 0.0, 0.0], [0.0, 0.0, 44.8]], "symbols": "O O Ba Sr Ti Ti O O O O O O Ba Sr Ti Ti O O O O O O Ba Sr Ti Ti O O O O O O Ba Sr Ti Ti O O O O O O Ba Sr Ti Ti O O O O O O Ba Sr Ti Ti O O O O O O Ba Sr Ti Ti O O O O O O Ba Sr Ti Ti O O O O O O Ba Sr Ti Ti O O O O O O Ba Sr Ti Ti O O O O O O Ba Sr Ti Ti O O O O O O Ba Sr Ti Ti O O O O O O Ba Sr Ti Ti O O O O O O Ba Sr Ti Ti O O O O Ti Ti W W Ti Ti W W Ti Ti W W Ti Ti W W Ti Ti W W Ti Ti W W Ti Ti W W Ti Ti W W Ti Ti W W Ti Ti W W Ti Ti W W Ti Ti W W Ti Ti W W Ti Ti W W Ti Ti W W Ti Ti W W Ti Ti W W Ti Ti W W", "substrate_atoms": 140, "positions_from_the_learned_potential_A": [[-4.37, 2.05, 6.65], [-1.24, 5.78, 6.65], [-5.58, 7.88, 7.57], [-5.61, 3.92, 7.82], [-2.54, 5.9, 7.82], [-3.07, 1.96, 7.81], [-2.81, 7.87, 7.7], [-2.77, 3.89, 7.81], [-1.52, 5.95, 9.31], [-4.36, 5.86, 9.0], [-4.08, 1.87, 9.3], [-1.24, 1.91, 9.03], [-2.8, 3.93, 10.58], [-2.78, 7.92, 10.57], [-5.64, 1.98, 10.54], [-5.52, 5.98, 10.53], [-5.59, 3.87, 10.53], [-5.56, 7.84, 10.54], [-4.18, 1.91, 11.94], [-1.4, 1.91, 11.94], [-1.39, 5.87, 11.95], [-4.19, 5.87, 11.95], [-5.58, 7.89, 13.34], [-5.58, 3.95, 13.34], [-2.79, 5.95, 13.34], [-2.79, 1.98, 13.34], [-2.79, 7.84, 13.34], [-2.79, 3.88, 13.34], [-1.39, 5.87, 14.73], [-4.19, 5.87, 14.73], [-4.18, 1.91, 14.73], [-1.4, 1.91, 14.73], [-2.79, 3.93, 16.12], [-2.79, 7.92, 16.12], [-5.58, 1.98, 16.12], [-5.58, 5.95, 16.12], [-5.58, 3.88, 16.12], [-5.58, 7.84, 16.12], [-4.18, 1.91, 17.52], [-1.4, 1.91, 17.52], [-1.39, 5.87, 17.52], [-4.19, 5.87, 17.52], [-5.58, 7.89, 18.91], [-5.58, 3.95, 18.91], [-2.79, 5.95, 18.91], [-2.79, 1.98, 18.91], [-2.79, 7.84, 18.91], [-2.79, 3.88, 18.91], [-1.42, 5.92, 20.38], [-4.2, 5.91, 20.34], [-4.15, 1.89, 20.38], [-1.37, 1.9, 20.34], [-2.79, 3.92, 21.66], [-2.79, 7.87, 21.6], [-5.62, 1.92, 21.67], [-5.56, 5.91, 21.69], [-5.52, 3.91, 21.72], [-5.65, 7.87, 21.76], [-4.18, 1.83, 23.26], [-1.42, 1.82, 23.13], [-1.39, 5.99, 23.28], [-4.15, 6.0, 23.13], [-5.6, 7.88, 24.43], [-5.52, 3.87, 24.24], [-2.8, 5.73, 24.5], [-2.76, 1.95, 24.49], [-2.82, 0.12, 25.34], [-2.79, 3.9, 24.41], [-4.47, 5.7, 25.89], [-1.06, 2.21, 25.91], [-9.95, 2.05, 6.65], [-6.82, 5.78, 6.65], [-0.0, 7.88, 7.57], [-0.03, 3.92, 7.82], [-8.11, 5.9, 7.82], [-8.64, 1.96, 7.81], [-8.38, 7.87, 7.7], [-8.35, 3.89, 7.81], [-7.09, 5.95, 9.31], [-9.94, 5.86, 9.0], [-9.66, 1.87, 9.3], [-6.81, 1.91, 9.03], [-8.38, 3.93, 10.58], [-8.36, 7.92, 10.57], [-0.06, 1.98, 10.54], [-11.1, 5.98, 10.53], [-0.01, 3.87, 10.53], [-11.14, 7.84, 10.54], [-9.76, 1.91, 11.94], [-6.97, 1.91, 11.94], [-6.97, 5.87, 11.95], [-9.76, 5.87, 11.95], [0.0, 7.89, 13.34], [0.0, 3.95, 13.34], [-8.37, 5.95, 13.34], [-8.37, 1.98, 13.34], [-8.37, 7.84, 13.34], [-8.37, 3.88, 13.34], [-6.97, 5.87, 14.73], [-9.76, 5.87, 14.73], [-9.76, 1.91, 14.73], [-6.97, 1.91, 14.73], [-8.37, 3.93, 16.12], [-8.37, 7.92, 16.12], [0.0, 1.98, 16.12], [0.0, 5.95, 16.12], [0.0, 3.88, 16.12], [0.0, 7.84, 16.12], [-9.76, 1.91, 17.52], [-6.97, 1.91, 17.52], [-6.97, 5.87, 17.52], [-9.76, 5.87, 17.52], [0.0, 7.89, 18.91], [0.0, 3.95, 18.91], [-8.37, 5.95, 18.91], [-8.37, 1.98, 18.91], [-8.37, 7.84, 18.91], [-8.37, 3.88, 18.91], [-7.0, 5.89, 20.39], [-9.78, 5.88, 20.33], [-9.72, 1.92, 20.4], [-6.95, 1.93, 20.33], [-8.36, 3.92, 21.69], [-8.36, 7.89, 21.66], [-0.02, 1.93, 21.68], [-11.11, 5.92, 21.68], [-0.05, 3.91, 21.72], [-11.08, 7.88, 21.76], [-9.78, 2.08, 23.32], [-6.97, 2.03, 23.13], [-6.94, 5.76, 23.31], [-9.75, 5.8, 23.13], [-11.13, 7.88, 24.44], [-0.04, 3.96, 24.24], [-8.37, 5.93, 24.54], [-8.36, 1.91, 24.55], [-8.36, 7.88, 24.38], [-8.36, 3.93, 25.13], [-10.02, 5.84, 25.87], [-6.69, 2.04, 25.88], [-6.05, 2.67, 38.15], [-3.23, 2.62, 38.15], [-1.39, 0.01, 37.99], [-4.16, 7.91, 37.98], [-2.31, 1.32, 35.92], [-3.24, 6.61, 35.92], [-5.1, 1.33, 35.96], [-4.17, 3.96, 35.96], [-6.03, 2.65, 33.73], [-3.24, 2.65, 33.74], [-1.38, 0.0, 33.74], [-4.17, 0.01, 33.74], [-2.31, 1.3, 31.53], [-3.24, 6.63, 31.52], [-5.09, 1.31, 31.55], [-4.18, 3.98, 31.56], [-6.03, 2.66, 29.34], [-3.24, 2.65, 29.39], [-1.4, 7.92, 29.3], [-4.16, 0.01, 29.3], [-2.45, 1.31, 27.12], [-3.09, 6.7, 27.04], [-5.15, 1.57, 27.3], [-4.14, 4.06, 27.24], [-2.33, 5.31, 38.15], [-10.66, 5.26, 38.15], [-8.83, 2.65, 37.99], [-0.45, 2.63, 37.98], [-9.74, 3.96, 35.92], [-10.68, 1.33, 35.92], [-1.38, 3.97, 35.96], [-0.45, 6.61, 35.96], [-2.31, 5.29, 33.73], [-10.68, 5.29, 33.74], [-8.82, 2.64, 33.74], [-0.45, 2.65, 33.74], [-9.74, 3.96, 31.52], [-10.68, 1.32, 31.55], [-1.38, 3.96, 31.56], [-0.46, 6.62, 31.54], [-2.32, 5.29, 29.37], [-10.69, 5.27, 29.33], [-8.85, 2.66, 29.31], [-0.46, 2.64, 29.35], [-9.63, 4.06, 26.96], [-10.77, 1.45, 27.18], [-1.42, 3.87, 27.24], [-0.43, 6.36, 27.28], [-9.77, 0.03, 38.15], [-6.95, 7.91, 38.15], [-5.11, 5.29, 37.99], [-7.88, 5.27, 37.98], [-6.02, 6.6, 35.92], [-6.96, 3.97, 35.92], [-8.82, 6.61, 35.96], [-7.89, 1.32, 35.96], [-9.75, 0.0, 33.73], [-6.96, 0.01, 33.74], [-5.1, 5.29, 33.74], [-7.89, 5.29, 33.74], [-6.02, 6.61, 31.54], [-6.97, 3.97, 31.52], [-8.8, 6.59, 31.55], [-7.91, 1.33, 31.55], [-9.76, 0.01, 29.37], [-6.95, 7.91, 29.37], [-5.1, 5.3, 29.34], [-7.87, 5.27, 29.3], [-5.94, 6.46, 27.17], [-7.09, 3.86, 26.95], [-8.73, 6.7, 27.28], [-7.99, 1.23, 27.3]], "relaxed_positions_A": [[-4.37, 2.05, 6.65], [-1.24, 5.78, 6.65], [-5.58, 7.88, 7.57], [-5.61, 3.92, 7.82], [-2.54, 5.9, 7.82], [-3.07, 1.96, 7.81], [-2.81, 7.87, 7.7], [-2.77, 3.89, 7.81], [-1.52, 5.95, 9.31], [-4.36, 5.86, 9.0], [-4.08, 1.87, 9.3], [-1.24, 1.91, 9.03], [-2.8, 3.93, 10.58], [-2.78, 7.92, 10.57], [-5.64, 1.98, 10.54], [-5.52, 5.98, 10.53], [-5.59, 3.87, 10.53], [-5.56, 7.84, 10.54], [-4.18, 1.91, 11.94], [-1.4, 1.91, 11.94], [-1.39, 5.87, 11.95], [-4.19, 5.87, 11.95], [-5.58, 7.89, 13.34], [-5.58, 3.95, 13.34], [-2.79, 5.95, 13.34], [-2.79, 1.98, 13.34], [-2.79, 7.84, 13.34], [-2.79, 3.88, 13.34], [-1.39, 5.87, 14.73], [-4.19, 5.87, 14.73], [-4.18, 1.91, 14.73], [-1.4, 1.91, 14.73], [-2.79, 3.93, 16.12], [-2.79, 7.92, 16.12], [-5.58, 1.98, 16.12], [-5.58, 5.95, 16.12], [-5.58, 3.88, 16.12], [-5.58, 7.84, 16.12], [-4.18, 1.91, 17.52], [-1.4, 1.91, 17.52], [-1.39, 5.87, 17.52], [-4.19, 5.87, 17.52], [-5.58, 7.89, 18.91], [-5.58, 3.95, 18.91], [-2.79, 5.95, 18.91], [-2.79, 1.98, 18.91], [-2.79, 7.84, 18.91], [-2.79, 3.88, 18.91], [-1.42, 5.92, 20.38], [-4.2, 5.92, 20.34], [-4.15, 1.89, 20.38], [-1.38, 1.9, 20.34], [-2.79, 3.92, 21.66], [-2.79, 7.88, 21.6], [-5.6, 1.92, 21.67], [-5.57, 5.9, 21.68], [-5.51, 3.92, 21.73], [-5.68, 7.88, 21.76], [-4.17, 1.83, 23.25], [-1.41, 1.82, 23.14], [-1.4, 5.98, 23.26], [-4.16, 6.04, 23.14], [-5.59, 7.89, 24.44], [-5.52, 3.88, 24.26], [-2.84, 5.77, 24.48], [-2.74, 1.96, 24.48], [-2.8, 0.07, 25.29], [-2.79, 3.91, 24.39], [-4.45, 5.69, 25.92], [-1.1, 2.19, 25.94], [-9.95, 2.05, 6.65], [-6.82, 5.78, 6.65], [-0.0, 7.88, 7.57], [-0.03, 3.92, 7.82], [-8.11, 5.9, 7.82], [-8.64, 1.96, 7.81], [-8.38, 7.87, 7.7], [-8.35, 3.89, 7.81], [-7.09, 5.95, 9.31], [-9.94, 5.86, 9.0], [-9.66, 1.87, 9.3], [-6.81, 1.91, 9.03], [-8.38, 3.93, 10.58], [-8.36, 7.92, 10.57], [-0.06, 1.98, 10.54], [-11.1, 5.98, 10.53], [-0.01, 3.87, 10.53], [-11.14, 7.84, 10.54], [-9.76, 1.91, 11.94], [-6.97, 1.91, 11.94], [-6.97, 5.87, 11.95], [-9.76, 5.87, 11.95], [0.0, 7.89, 13.34], [0.0, 3.95, 13.34], [-8.37, 5.95, 13.34], [-8.37, 1.98, 13.34], [-8.37, 7.84, 13.34], [-8.37, 3.88, 13.34], [-6.97, 5.87, 14.73], [-9.76, 5.87, 14.73], [-9.76, 1.91, 14.73], [-6.97, 1.91, 14.73], [-8.37, 3.93, 16.12], [-8.37, 7.92, 16.12], [0.0, 1.98, 16.12], [0.0, 5.95, 16.12], [0.0, 3.88, 16.12], [0.0, 7.84, 16.12], [-9.76, 1.91, 17.52], [-6.97, 1.91, 17.52], [-6.97, 5.87, 17.52], [-9.76, 5.87, 17.52], [0.0, 7.89, 18.91], [0.0, 3.95, 18.91], [-8.37, 5.95, 18.91], [-8.37, 1.98, 18.91], [-8.37, 7.84, 18.91], [-8.37, 3.88, 18.91], [-7.0, 5.89, 20.38], [-9.78, 5.87, 20.34], [-9.73, 1.92, 20.38], [-6.95, 1.94, 20.34], [-8.36, 3.92, 21.68], [-8.36, 7.89, 21.65], [-0.01, 1.93, 21.67], [-11.13, 5.91, 21.67], [-0.06, 3.9, 21.72], [-11.06, 7.87, 21.76], [-9.77, 2.09, 23.31], [-6.96, 2.07, 23.16], [-6.95, 5.74, 23.31], [-9.76, 5.76, 23.16], [-11.14, 7.87, 24.44], [-0.06, 3.94, 24.25], [-8.4, 5.92, 24.51], [-8.33, 1.92, 24.52], [-8.36, 7.88, 24.32], [-8.36, 3.93, 25.16], [-9.98, 5.86, 25.89], [-6.73, 2.03, 25.89], [-6.06, 2.66, 38.17], [-3.23, 2.61, 38.17], [-1.4, -0.0, 38.01], [-4.17, 7.9, 38.0], [-2.31, 1.31, 35.94], [-3.25, 6.6, 35.94], [-5.11, 1.31, 35.99], [-4.18, 3.95, 35.99], [-6.03, 2.64, 33.76], [-3.25, 2.64, 33.76], [-1.39, -0.01, 33.76], [-4.18, -0.0, 33.76], [-2.33, 1.29, 31.56], [-3.23, 6.62, 31.55], [-5.11, 1.3, 31.58], [-4.17, 3.97, 31.6], [-6.04, 2.67, 29.39], [-3.26, 2.64, 29.42], [-1.4, 7.9, 29.33], [-4.16, 0.01, 29.33], [-2.54, 1.32, 27.11], [-3.01, 6.66, 27.05], [-5.19, 1.58, 27.35], [-4.14, 4.02, 27.32], [-2.34, 5.3, 38.17], [-10.67, 5.25, 38.17], [-8.84, 2.64, 38.01], [-0.45, 2.62, 38.0], [-9.75, 3.95, 35.94], [-10.69, 1.32, 35.94], [-1.39, 3.96, 35.99], [-0.46, 6.59, 35.99], [-2.32, 5.28, 33.76], [-10.68, 5.28, 33.76], [-8.82, 2.63, 33.76], [-0.46, 2.64, 33.76], [-9.73, 3.97, 31.57], [-10.69, 1.33, 31.57], [-1.39, 3.95, 31.6], [-0.45, 6.62, 31.57], [-2.32, 5.28, 29.39], [-10.68, 5.23, 29.39], [-8.85, 2.64, 29.35], [-0.47, 2.63, 29.39], [-9.63, 4.06, 26.98], [-10.77, 1.44, 27.22], [-1.41, 3.88, 27.31], [-0.38, 6.33, 27.34], [-9.77, 0.01, 38.17], [-6.95, 7.9, 38.17], [-5.12, 5.28, 38.01], [-7.89, 5.26, 38.0], [-6.03, 6.59, 35.94], [-6.97, 3.96, 35.94], [-8.83, 6.6, 35.99], [-7.89, 1.31, 35.99], [-9.75, -0.01, 33.76], [-6.96, -0.0, 33.76], [-5.1, 5.28, 33.76], [-7.9, 5.28, 33.76], [-6.03, 6.58, 31.57], [-6.99, 3.94, 31.57], [-8.82, 6.59, 31.58], [-7.9, 1.32, 31.58], [-9.77, -0.01, 29.39], [-6.95, 7.9, 29.39], [-5.1, 5.28, 29.39], [-7.87, 5.26, 29.35], [-5.94, 6.45, 27.21], [-7.1, 3.84, 26.98], [-8.7, 6.69, 27.33], [-8.02, 1.2, 27.33]], "largest_force_eV_per_A": 0.059}, "notes_on_the_results": {"warnings": ["BaSrTi₂O₆'s bare levels, and so the dipole, are those of its partly filled plane, and may be far from a real surface's. So may the line-up, where the crystals hardly bond.", "The Fermi level has reached r²SCAN's own conduction band, whose carriers hold it back, so the barriers are less sure. The edges are read just behind the relaxed atoms."]}, "run_times": ["structure search with the learned potential PET-MAD and D3 (212 atoms): 536 s on 16 vCPUs (Intel Xeon).", "r²SCAN+rVV10 potentials and edges of a bulk crystal in our DFT code (10 atoms): 10 s on 16 vCPUs (AMD EPYC).", "HSE06 band edges of a bulk crystal in our DFT code (10 atoms): 11 s on 16 vCPUs (AMD EPYC).", "r²SCAN+rVV10 relaxation of a slab in our DFT code, 3 runs (72 to 212 atoms): 109 to 991 s each on 16 vCPUs (AMD EPYC, Intel Xeon).", "r²SCAN+rVV10 single point of a slab in our DFT code (212 atoms): 273 s on 60 vCPUs (AMD EPYC).", "r²SCAN+rVV10 single point of a slab in our DFT code, 2 runs (72 to 140 atoms): 109 to 179 s each on 16 vCPUs (AMD EPYC)."]}